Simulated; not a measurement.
{"material": "R-3m B(01-12) on C2/c LiTa₃O₈(010)", "family": "junctions of semiconductors and insulators", "design": {"substrate": "LiTa3O8", "film": "B", "fit": 1}, "method": "One abrupt interface between two stoichiometric slabs in vacuum, at 0 K, with the film strained to the substrate. Indices are on the axes of each space group's standard setting. Each crystal was relaxed beforehand in r²SCAN+rVV10 in VASP. The learned potential PET-MAD ranked its faces and endings, and with D3 chose the arrangement, and but for magnetic metals and some other magnets set the film's thinning and inner displacements and each slab's far face, which DFT holds as they are. r²SCAN+rVV10 in our DFT code (PAW, 480 eV, dipole correction) relaxed up to 6 Å on each side of the interface, and the same atoms of each slab alone, for up to three pairs of endings. The values are those of the pair with the highest work of separation less the cost of its two cuts, which is the potential's less what the bare slabs gain in DFT. Band edges are those of the unstrained bulk crystals in HSE06, plus any spin–orbit shift from r²SCAN in VASP, lined up by the atoms' potentials in each slab's middle, and followed to the interface along any field there.", "check_against_measurements": {"summary": "The valence offsets were compared with published measurements on 103 pairs, whatever face was measured, and the conduction offsets on 40, many of them derived from measured gaps. They were 0.91 and 0.93 eV off (root mean square). Half of the valence offsets were within 0.38 eV, but 19 missed by over 1 eV, and the worst by 3.9 eV. Sorted afterwards, those with a face that is said to be made neutral by a partly filled plane, or with a warning of a field, did no better than predicting no change, and those with a gap of over 6 eV were about 1.2 eV off. The work and the dipole are unchecked. About a fifth of the library was added after this comparison: most of its magnets, ordered alloys and semimetals, every crystal of over 24 atoms, and those with Pr, Nd or a noble gas.", "properties": {"valence offset": {"bar": "missed, with a mean error in a change of 0.92 eV, against a bar of 0.35 and 1.76 for predicting no change", "least_change_taken_as_resolved": "0.95 eV"}, "conduction offset": {"bar": "missed, with a mean error in a change of 0.70 eV, against a bar of 0.35 and 1.42 for predicting no change", "least_change_taken_as_resolved": "0.95 eV"}}}, "known_limit": "Our DFT code often warns that a k-mesh, which is shifted off Γ, lacks the crystal's symmetry. For 107 bulk crystals with that warning, the HSE06 gaps were within 0.1 eV of VASP's. Its effect on the slabs is untested.", "warnings": ["Nothing tests how far the two crystals would react in time, or whether this interface could be grown. Other faces, endings or oxygen contents can give very different values."], "caution": "Some of these results are doubtful; see the notes after them.", "substrate": {"formula": "LiTa3O8", "space_group": "C2/c", "lattice_lengths_A": [9.385, 11.5, 5.027], "face": "(010)", "cells_in_the_ending": 1, "outer_planes_before_relaxing": "O₄, LiTa at 0.4 Å, Ta₂O₂ at 1.4 Å, O₂ at 1.7 Å", "on_the_relaxed_bare_face": "each element's outermost atom lies at a depth of 0.0 Å for O, 0.4 Å for Li and 0.9 Å for Ta", "hse06_gap_eV": 4.91, "r2scan_rvv10_gap_without_spin_orbit_coupling_eV": 3.9, "spin_orbit_coupling_included": true, "bare_ionisation_energy_eV": 8.93, "bare_electron_affinity_eV": 4.03}, "film": {"formula": "B", "space_group": "R-3m", "lattice_lengths_A": [4.896, 4.896, 12.508], "face": "(01-12)", "cells_in_the_ending": 1, "outer_planes_before_relaxing": "B, B₂ at 0.4 Å, B₂ at 1.0 Å, B₂ at 1.6 Å", "note": "The lattice lengths are the unstrained crystal's, and the bare levels the strained film's.", "hse06_gap_eV": 2.05, "r2scan_rvv10_gap_without_spin_orbit_coupling_eV": 1.59, "spin_orbit_coupling_included": false, "bare_ionisation_energy_eV": 5.3, "bare_electron_affinity_eV": 3.25}, "fit": "2 cells of B(01-12) on 1 of LiTa₃O₈(010), with [01-1-1] along [001], in 47.2 Å² and 216 atoms; the film is strained by −0.1% and −4.3% in the plane and +0.9% along its normal", "values": {"valence_offset_eV": 3.62, "conduction_offset_eV": 0.77, "work_of_separation_J_per_m2": 2.4, "shortest_distance_across_A": 1.42, "interface_dipole_eV": -0.01, "alignment": "staggered (type II), with the lower conduction edge in LiTa₃O₈ and the higher valence edge in B"}, "standard_errors": {}, "definitions": {"valence_offset_eV": "The film's valence edge less the substrate's.", "conduction_offset_eV": "The film's conduction edge less the substrate's.", "work_of_separation_J_per_m2": "The energy to part the interface into two relaxed slabs, with the film still strained.", "shortest_distance_across_A": "The shortest distance between an atom of the substrate and one of the film.", "interface_dipole_eV": "How far joining raises the film's levels against the substrate's, from where a common vacuum level puts them."}, "search": ["the learned potential PET-MAD, with D3's dispersion, relaxed 32 placings, and has a work of separation of 3.12 J/m² for this one", "LiTa₃O₈ ends, before relaxing and in one cell of its face, in O₄, LiTa at 0.4 Å, Ta₂O₂ at 1.4 Å, O₂ at 1.7 Å", "B ends, before relaxing and in one cell of its face, in B, B₂ at 0.4 Å, B₂ at 1.0 Å, B₂ at 1.6 Å"], "other_endings": [], "bonding": "shortest distance across 1.42 Å (B–O, the film's atom first); contacts within 1.17 times their covalent radii and 0.7 Å of both atoms' shortest: B–O 8.5 per nm² at 1.42–1.48 Å, B–Ta 4.2 per nm² at 2.14–2.70 Å, B–Li 2.1 per nm² at 2.41 Å", "structure": {"cell_A": [[5.027, 0.0, 0.0], [-0.126, 9.384, 0.0], [0.0, 0.0, 53.76]], "symbols": "O O O O Ta Li Ta Ta O O O O O O O O Ta Ta Li Ta O O O O O O O O Ta Li Ta Ta O O O O O O O O Ta Ta Li Ta O O O O O O O O Ta Li Ta Ta O O O O O O O O Ta Ta Li Ta O O O O O O O O Ta Li Ta Ta O O O O O O O O Ta Ta Li Ta O O O O B B B B B B B B B B B B B B B B B B B B B B B B B B B B B B B B B B B B B B B B B B B B B B B B B B B B B B B B B B B B B B B B B B B B B B B B B B B B B B B B B B B B B B B B B B B B B B B B B B B B B B B B B B B B B B B B B B B B B B B B", "substrate_atoms": 96, "positions_from_the_learned_potential_A": [[0.41, 5.91, 6.97], [1.97, 3.48, 6.97], [2.35, 8.29, 7.06], [0.04, 1.09, 7.06], [3.64, 9.38, 7.84], [3.71, 4.69, 7.4], [1.27, 6.87, 8.15], [1.11, 2.51, 8.15], [4.74, 8.11, 8.65], [2.67, 1.28, 8.64], [2.91, 6.03, 8.63], [4.5, 3.36, 8.64], [1.99, 3.36, 9.79], [0.4, 6.02, 9.79], [0.17, 1.16, 9.9], [2.22, 8.23, 9.9], [3.63, 2.51, 10.23], [3.79, 6.87, 10.23], [1.2, 4.69, 11.03], [1.13, 9.38, 11.11], [2.81, 1.16, 11.34], [4.6, 8.22, 11.33], [4.47, 3.63, 11.46], [2.95, 5.76, 11.46], [0.49, 1.09, 12.67], [1.89, 8.29, 12.67], [2.08, 3.6, 12.88], [0.3, 5.79, 12.88], [3.71, 4.69, 12.99], [3.77, 0.0, 13.12], [1.21, 2.25, 13.95], [1.18, 7.13, 13.95], [4.57, 3.44, 14.23], [2.84, 5.94, 14.23], [2.83, 1.35, 14.37], [4.58, 8.03, 14.37], [2.07, 8.03, 15.52], [0.32, 1.35, 15.52], [0.33, 5.94, 15.66], [2.06, 3.44, 15.66], [3.69, 7.13, 15.94], [3.72, 2.25, 15.94], [1.26, 0.0, 16.77], [1.19, 4.69, 16.9], [2.82, 5.79, 17.01], [4.6, 3.6, 17.01], [4.41, 8.29, 17.22], [3.01, 1.09, 17.22], [0.43, 5.79, 18.42], [1.96, 3.6, 18.42], [2.02, 8.29, 18.63], [0.37, 1.1, 18.63], [3.77, 0.0, 18.74], [3.71, 4.69, 18.87], [1.15, 6.95, 19.7], [1.24, 2.44, 19.7], [4.51, 8.14, 19.98], [2.91, 1.25, 19.98], [2.77, 6.04, 20.12], [4.65, 3.34, 20.12], [2.13, 3.34, 21.27], [0.25, 6.04, 21.27], [0.39, 1.25, 21.41], [1.99, 8.14, 21.41], [3.75, 2.44, 21.69], [3.66, 6.95, 21.69], [1.19, 4.69, 22.52], [1.26, 0.0, 22.65], [2.88, 1.1, 22.76], [4.53, 8.29, 22.76], [4.47, 3.6, 22.97], [2.94, 5.79, 22.97], [0.46, 1.11, 24.15], [1.92, 8.28, 24.18], [2.09, 3.61, 24.43], [0.29, 5.8, 24.39], [3.7, 4.68, 24.43], [3.77, 0.02, 24.4], [1.19, 2.22, 25.44], [1.22, 7.12, 25.41], [4.58, 3.43, 25.83], [2.84, 5.96, 25.8], [2.83, 1.26, 25.76], [4.63, 8.06, 25.95], [2.07, 8.06, 27.02], [0.31, 1.2, 26.9], [0.15, 5.8, 27.1], [2.12, 3.36, 27.21], [3.68, 7.17, 27.39], [3.69, 2.12, 27.3], [1.03, 9.27, 28.01], [1.0, 4.63, 28.26], [2.54, 5.91, 28.51], [4.83, 3.03, 28.77], [4.66, 7.81, 28.9], [2.69, 1.18, 28.55], [1.06, 1.57, 46.79], [2.42, 2.39, 46.43], [2.42, 0.78, 46.43], [0.92, 3.07, 45.89], [0.94, 0.07, 45.88], [0.01, 1.57, 45.43], [3.43, 1.59, 45.33], [2.48, 0.15, 44.83], [2.45, 3.01, 44.83], [0.91, 0.73, 44.21], [0.89, 2.42, 44.2], [2.4, 1.58, 43.84], [3.42, 3.92, 43.4], [4.97, 0.09, 43.02], [4.93, 3.07, 43.02], [3.38, 0.64, 42.37], [3.34, 2.51, 42.37], [2.31, 8.61, 41.92], [0.73, 3.93, 41.78], [4.81, 2.51, 41.33], [4.85, 0.64, 41.34], [3.23, 3.07, 40.68], [3.28, 0.07, 40.67], [4.73, 3.93, 40.31], [0.78, 1.57, 39.85], [2.28, 2.43, 39.49], [2.3, 0.73, 39.49], [0.7, 2.98, 38.83], [0.72, 0.17, 38.82], [4.78, 1.57, 38.38], [3.13, 1.58, 38.24], [2.19, 0.16, 37.79], [2.17, 2.98, 37.79], [0.61, 0.72, 37.14], [0.59, 2.42, 37.13], [2.11, 1.58, 36.77], [3.12, 3.91, 36.31], [4.68, 0.08, 35.95], [4.64, 3.07, 35.95], [3.1, 0.64, 35.29], [3.06, 2.51, 35.28], [2.04, 8.61, 34.84], [0.45, 3.93, 34.7], [4.52, 2.52, 34.25], [4.56, 0.65, 34.27], [2.93, 3.08, 33.59], [2.99, 0.09, 33.62], [4.44, 3.93, 33.23], [0.46, 1.6, 32.8], [1.95, 2.44, 32.4], [1.99, 0.76, 32.48], [0.41, 2.98, 31.71], [0.43, 0.16, 31.81], [4.5, 1.55, 31.27], [2.86, 1.57, 31.22], [1.94, 0.07, 30.86], [1.91, 3.03, 30.71], [0.49, 0.72, 30.23], [0.4, 2.38, 29.98], [1.97, 1.45, 29.75], [1.0, 6.27, 46.79], [2.35, 7.08, 46.43], [2.36, 5.47, 46.43], [0.86, 7.76, 45.89], [0.88, 4.76, 45.88], [-0.05, 6.26, 45.43], [3.36, 6.28, 45.33], [2.41, 4.85, 44.83], [2.39, 7.71, 44.83], [0.85, 5.42, 44.21], [0.83, 7.11, 44.2], [2.34, 6.27, 43.84], [3.35, 8.61, 43.4], [4.91, 4.78, 43.02], [4.87, 7.76, 43.02], [3.32, 5.33, 42.37], [3.28, 7.2, 42.37], [2.38, 3.91, 41.92], [0.66, 8.62, 41.78], [4.74, 7.2, 41.33], [4.79, 5.33, 41.34], [3.17, 7.76, 40.68], [3.21, 4.76, 40.67], [4.67, 8.62, 40.31], [0.71, 6.26, 39.85], [2.21, 7.12, 39.49], [2.23, 5.42, 39.49], [0.64, 7.67, 38.83], [0.66, 4.86, 38.82], [4.72, 6.26, 38.38], [3.07, 6.27, 38.24], [2.12, 4.86, 37.79], [2.11, 7.67, 37.79], [0.55, 5.41, 37.14], [0.53, 7.11, 37.13], [2.05, 6.27, 36.77], [3.06, 8.6, 36.31], [4.62, 4.77, 35.95], [4.58, 7.76, 35.95], [3.04, 5.33, 35.29], [3.0, 7.2, 35.28], [2.1, 3.91, 34.84], [0.39, 8.62, 34.7], [4.46, 7.21, 34.26], [4.5, 5.33, 34.27], [2.88, 7.77, 33.6], [2.93, 4.77, 33.62], [4.38, 8.62, 33.23], [0.4, 6.26, 32.81], [1.89, 7.11, 32.43], [1.93, 5.43, 32.48], [0.35, 7.66, 31.76], [0.37, 4.85, 31.77], [4.44, 6.26, 31.29], [2.81, 6.27, 31.25], [1.87, 4.79, 30.82], [1.86, 7.75, 30.78], [0.33, 5.41, 30.12], [0.32, 7.15, 30.04], [1.91, 6.28, 29.81]], "relaxed_positions_A": [[0.41, 5.91, 6.97], [1.97, 3.48, 6.97], [2.35, 8.29, 7.06], [0.04, 1.09, 7.06], [3.64, 9.38, 7.84], [3.71, 4.69, 7.4], [1.27, 6.87, 8.15], [1.11, 2.51, 8.15], [4.74, 8.11, 8.65], [2.67, 1.28, 8.64], [2.91, 6.03, 8.63], [4.5, 3.36, 8.64], [1.99, 3.36, 9.79], [0.4, 6.02, 9.79], [0.17, 1.16, 9.9], [2.22, 8.23, 9.9], [3.63, 2.51, 10.23], [3.79, 6.87, 10.23], [1.2, 4.69, 11.03], [1.13, 9.38, 11.11], [2.81, 1.16, 11.34], [4.6, 8.22, 11.33], [4.47, 3.63, 11.46], [2.95, 5.76, 11.46], [0.49, 1.09, 12.67], [1.89, 8.29, 12.67], [2.08, 3.6, 12.88], [0.3, 5.79, 12.88], [3.71, 4.69, 12.99], [3.77, 0.0, 13.12], [1.21, 2.25, 13.95], [1.18, 7.13, 13.95], [4.57, 3.44, 14.23], [2.84, 5.94, 14.23], [2.83, 1.35, 14.37], [4.58, 8.03, 14.37], [2.07, 8.03, 15.52], [0.32, 1.35, 15.52], [0.33, 5.94, 15.66], [2.06, 3.44, 15.66], [3.69, 7.13, 15.94], [3.72, 2.25, 15.94], [1.26, 0.0, 16.77], [1.19, 4.69, 16.9], [2.82, 5.79, 17.01], [4.6, 3.6, 17.01], [4.41, 8.29, 17.22], [3.01, 1.09, 17.22], [0.43, 5.79, 18.42], [1.96, 3.6, 18.42], [2.02, 8.29, 18.63], [0.37, 1.1, 18.63], [3.77, 0.0, 18.74], [3.71, 4.69, 18.87], [1.15, 6.95, 19.7], [1.24, 2.44, 19.7], [4.51, 8.14, 19.98], [2.91, 1.25, 19.98], [2.77, 6.04, 20.12], [4.65, 3.34, 20.12], [2.13, 3.34, 21.27], [0.25, 6.04, 21.27], [0.39, 1.25, 21.41], [1.99, 8.14, 21.41], [3.75, 2.44, 21.69], [3.66, 6.95, 21.69], [1.19, 4.69, 22.52], [1.26, 0.0, 22.65], [2.88, 1.1, 22.76], [4.53, 8.29, 22.76], [4.47, 3.6, 22.97], [2.94, 5.79, 22.97], [0.47, 1.11, 24.14], [1.92, 8.28, 24.17], [2.09, 3.61, 24.43], [0.3, 5.8, 24.41], [3.7, 4.67, 24.47], [3.78, 0.02, 24.47], [1.18, 2.23, 25.45], [1.24, 7.1, 25.42], [4.56, 3.44, 25.89], [2.86, 5.95, 25.84], [2.81, 1.27, 25.77], [4.65, 8.04, 25.93], [2.07, 8.06, 27.04], [0.28, 1.18, 26.9], [0.22, 5.82, 27.12], [2.09, 3.33, 27.19], [3.69, 7.18, 27.38], [3.69, 2.11, 27.32], [1.03, 9.28, 28.04], [1.02, 4.64, 28.29], [2.55, 5.91, 28.54], [4.8, 3.03, 28.79], [4.65, 7.81, 28.93], [2.66, 1.18, 28.57], [1.02, 1.6, 46.86], [2.37, 2.42, 46.5], [2.38, 0.81, 46.49], [0.88, 3.1, 45.95], [0.9, 0.1, 45.95], [-0.03, 1.6, 45.5], [3.38, 1.62, 45.39], [2.43, 0.18, 44.9], [2.41, 3.04, 44.9], [0.87, 0.76, 44.27], [0.85, 2.45, 44.26], [2.36, 1.61, 43.9], [3.37, 3.95, 43.46], [4.93, 0.12, 43.08], [4.89, 3.1, 43.09], [3.34, 0.67, 42.43], [3.3, 2.54, 42.43], [2.27, 8.64, 41.99], [0.68, 3.96, 41.85], [4.76, 2.54, 41.4], [4.81, 0.67, 41.4], [3.19, 3.1, 40.74], [3.23, 0.1, 40.73], [4.69, 3.96, 40.37], [0.73, 1.6, 39.92], [2.23, 2.46, 39.56], [2.25, 0.76, 39.55], [0.66, 3.01, 38.89], [0.67, 0.2, 38.89], [4.74, 1.6, 38.45], [3.09, 1.61, 38.31], [2.14, 0.2, 37.86], [2.13, 3.01, 37.86], [0.57, 0.75, 37.2], [0.55, 2.45, 37.19], [2.07, 1.61, 36.83], [3.08, 3.94, 36.38], [4.64, 0.11, 36.01], [4.6, 3.1, 36.01], [3.06, 0.67, 35.35], [3.02, 2.54, 35.35], [1.99, 8.64, 34.91], [0.41, 3.96, 34.76], [4.47, 2.55, 34.3], [4.51, 0.68, 34.33], [2.91, 3.11, 33.64], [2.96, 0.12, 33.67], [4.42, 3.97, 33.29], [0.44, 1.62, 32.81], [1.95, 2.46, 32.43], [1.98, 0.77, 32.51], [0.4, 3.0, 31.73], [0.43, 0.19, 31.84], [4.5, 1.58, 31.28], [2.84, 1.59, 31.24], [1.93, 0.1, 30.88], [1.9, 3.05, 30.72], [0.45, 0.71, 30.2], [0.38, 2.41, 29.99], [1.95, 1.48, 29.77], [0.95, 6.3, 46.86], [2.31, 7.11, 46.5], [2.32, 5.5, 46.49], [0.81, 7.79, 45.95], [0.84, 4.8, 45.95], [-0.09, 6.29, 45.5], [3.32, 6.31, 45.39], [2.37, 4.88, 44.9], [2.35, 7.74, 44.9], [0.81, 5.45, 44.27], [0.79, 7.14, 44.26], [2.29, 6.31, 43.9], [3.31, 8.64, 43.46], [4.87, 4.81, 43.08], [4.83, 7.79, 43.09], [3.28, 5.36, 42.43], [3.23, 7.24, 42.43], [2.33, 3.94, 41.99], [0.62, 8.65, 41.85], [4.7, 7.23, 41.4], [4.75, 5.36, 41.4], [3.12, 7.79, 40.74], [3.17, 4.8, 40.73], [4.63, 8.65, 40.37], [0.67, 6.29, 39.92], [2.17, 7.15, 39.56], [2.19, 5.45, 39.55], [0.59, 7.71, 38.89], [0.61, 4.89, 38.89], [4.68, 6.29, 38.45], [3.03, 6.31, 38.31], [2.08, 4.89, 37.86], [2.06, 7.7, 37.86], [0.5, 5.45, 37.2], [0.49, 7.14, 37.19], [2.01, 6.3, 36.83], [3.01, 8.63, 36.38], [4.58, 4.8, 36.01], [4.53, 7.8, 36.01], [3.0, 5.36, 35.35], [2.95, 7.24, 35.35], [2.05, 3.94, 34.91], [0.34, 8.65, 34.76], [4.41, 7.24, 34.31], [4.45, 5.37, 34.32], [2.85, 7.8, 33.65], [2.9, 4.81, 33.67], [4.37, 8.66, 33.29], [0.38, 6.29, 32.83], [1.9, 7.14, 32.47], [1.92, 5.45, 32.51], [0.35, 7.69, 31.79], [0.36, 4.87, 31.83], [4.43, 6.29, 31.32], [2.79, 6.29, 31.26], [1.85, 4.82, 30.85], [1.85, 7.77, 30.79], [0.31, 5.42, 30.15], [0.3, 7.17, 30.05], [1.9, 6.28, 29.82]], "largest_force_eV_per_A": 0.065}, "notes_on_the_results": {"warnings": ["The joined cell has next to no gap in r²SCAN, so the offsets depend on how the states there are filled."]}, "run_times": ["structure search with the learned potential PET-MAD and D3 (216 atoms): 383 s on 16 vCPUs (Intel Xeon).", "r²SCAN+rVV10 potentials and edges of a bulk crystal in our DFT code, 2 runs (12 to 24 atoms): 4 to 10 s each on 16 vCPUs (AMD EPYC).", "HSE06 band edges of a bulk crystal in our DFT code (24 atoms): 12 s on 60 vCPUs (AMD EPYC).", "HSE06 band edges of a bulk crystal in our DFT code (12 atoms): 7 s on 16 vCPUs (Intel Xeon).", "r²SCAN+rVV10 relaxation of a slab in our DFT code, 3 runs (96 to 216 atoms): 58 to 420 s each on 16 vCPUs (AMD EPYC, Intel Xeon).", "r²SCAN+rVV10 single point of a slab in our DFT code, 3 runs (96 to 216 atoms): 27 to 300 s each on 16 vCPUs (AMD EPYC, Intel Xeon)."]}